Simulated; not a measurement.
{"material": "Fm-3m Na₂O(111) on R3m GeTe(11-20)", "family": "junctions of semiconductors and insulators", "design": {"substrate": "GeTe", "film": "Na2O", "fit": 1}, "method": "One abrupt interface between two stoichiometric slabs in vacuum, at 0 K, with the film strained to the substrate. Indices are on the axes of each space group's standard setting. Each crystal was relaxed beforehand in r²SCAN+rVV10 in VASP. The learned potential PET-MAD ranked its faces and endings, and with D3 chose the arrangement, and but for magnetic metals and some other magnets set the film's thinning and inner displacements and each slab's far face, which DFT holds as they are. r²SCAN+rVV10 in our DFT code (PAW, 480 eV, dipole correction) relaxed up to 6 Å on each side of the interface, and the same atoms of each slab alone, for up to three pairs of endings. The values are those of the pair with the highest work of separation less the cost of its two cuts, which is the potential's less what the bare slabs gain in DFT. Band edges are those of the unstrained bulk crystals in HSE06, plus any spin–orbit shift, lined up by the atoms' potentials in each slab's middle, and followed to the interface along any field there. The spin–orbit shifts of GeTe are HSE06's own, on that build. They're how far the whole zone's edges move, against the mean potential, when the coupling is turned on.", "check_against_measurements": {"summary": "The valence offsets were compared with published measurements on 103 pairs, whatever face was measured, and the conduction offsets on 40, many of them derived from measured gaps. They were 0.91 and 0.93 eV off (root mean square). Half of the valence offsets were within 0.38 eV, but 19 missed by over 1 eV, and the worst by 3.9 eV. Sorted afterwards, those with a face that is said to be made neutral by a partly filled plane, or with a warning of a field, did no better than predicting no change, and those with a gap of over 6 eV were about 1.2 eV off. The work and the dipole are unchecked. About a fifth of the library was added after this comparison: most of its magnets, ordered alloys and semimetals, every crystal of over 24 atoms, and those with Pr, Nd or a noble gas.", "properties": {"valence offset": {"bar": "missed, with a mean error in a change of 0.92 eV, against a bar of 0.35 and 1.76 for predicting no change", "least_change_taken_as_resolved": "0.95 eV"}, "conduction offset": {"bar": "missed, with a mean error in a change of 0.70 eV, against a bar of 0.35 and 1.42 for predicting no change", "least_change_taken_as_resolved": "0.95 eV"}}}, "known_limit": "Our DFT code often warns that a k-mesh, which is shifted off Γ, lacks the crystal's symmetry. For 107 bulk crystals with that warning, the HSE06 gaps were within 0.1 eV of VASP's. Its effect on the slabs is untested.", "warnings": ["Nothing tests how far the two crystals would react in time, or whether this interface could be grown. Other faces, endings or oxygen contents can give very different values."], "caution": "Some of these results are doubtful; see the notes after them.", "substrate": {"formula": "GeTe", "space_group": "R3m", "lattice_lengths_A": [4.177, 4.177, 10.751], "face": "(11-20)", "cells_in_the_ending": 1, "outer_planes_before_relaxing": "GeTe, GeTe at 2.1 Å", "on_the_relaxed_bare_face": "each element's outermost atom lies at a depth of 0.0 Å for Te and 0.2 Å for Ge", "hse06_gap_eV": 0.6, "r2scan_rvv10_gap_without_spin_orbit_coupling_eV": 0.55, "spin_orbit_coupling_included": true, "bare_ionisation_energy_eV": 4.66, "bare_electron_affinity_eV": 4.06}, "film": {"formula": "Na2O", "space_group": "Fm-3m", "lattice_lengths_A": [5.461, 5.461, 5.461], "face": "(111)", "cells_in_the_ending": 1, "outer_planes_before_relaxing": "Na, O at 0.8 Å, Na at 1.6 Å", "on_the_relaxed_bare_face": "each element's outermost atom lies at a depth of 0.0 Å for Na and 0.8 Å for O", "note": "The lattice lengths are the unstrained crystal's, and the bare levels the strained film's.", "hse06_gap_eV": 3.59, "r2scan_rvv10_gap_without_spin_orbit_coupling_eV": 2.64, "spin_orbit_coupling_included": false, "bare_ionisation_energy_eV": 3.95, "bare_electron_affinity_eV": 0.36}, "fit": "8 cells of Na₂O(111) on 4 of GeTe(11-20), with [10-1] along [1-102], in 103.7 Å² and 232 atoms; the film is strained by +4.1% and −3.6% in the plane and +0.1% along its normal", "values": {"valence_offset_eV": -0.5, "conduction_offset_eV": 2.49, "work_of_separation_J_per_m2": 0.34, "shortest_distance_across_A": 3.14, "interface_dipole_eV": -1.21, "alignment": "straddling (type I), with the lower conduction edge in GeTe and the higher valence edge in GeTe"}, "standard_errors": {}, "definitions": {"valence_offset_eV": "The film's valence edge less the substrate's.", "conduction_offset_eV": "The film's conduction edge less the substrate's.", "work_of_separation_J_per_m2": "The energy to part the interface into two relaxed slabs, with the film still strained.", "shortest_distance_across_A": "The shortest distance between an atom of the substrate and one of the film.", "interface_dipole_eV": "How far joining raises the film's levels against the substrate's, from where a common vacuum level puts them."}, "search": ["the learned potential PET-MAD, with D3's dispersion, relaxed 32 placings, and has a work of separation of 0.54 J/m² for this one", "GeTe ends, before relaxing and in one cell of its face, in GeTe, GeTe at 2.1 Å", "Na₂O ends, before relaxing and in one cell of its face, in Na, O at 0.8 Å, Na at 1.6 Å"], "other_endings": [], "bonding": "shortest distance across 3.14 Å (Na–Te, the film's atom first); contacts within 1.17 times their covalent radii and 0.7 Å of both atoms' shortest: Na–Te 4.8 per nm² at 3.14–3.55 Å, Na–Ge 2.9 per nm² at 3.16–3.31 Å", "structure": {"cell_A": [[4.6, 6.002, 0.0], [-12.678, 6.002, 0.0], [0.0, 0.0, 56.0]], "symbols": "Ge Te Ge Te Ge Te Ge Te Ge Te Ge Te Ge Te Ge Te Ge Te Ge Te Ge Te Ge Te Ge Te Ge Te Ge Te Ge Te Ge Te Ge Te Ge Te Ge Te Ge Te Ge Te Ge Te Ge Te Ge Te Ge Te Ge Te Ge Te Ge Te Ge Te Ge Te Ge Te Ge Te Ge Te Ge Te Ge Te Ge Te Ge Te Ge Te Ge Te Ge Te Ge Te Ge Te Ge Te Na O Na Na O Na Na O Na Na O Na Na O Na Na O Na Na O Na Na O Na Na O Na Na O Na Na O Na Na O Na Na O Na Na O Na Na O Na Na O Na Na O Na Na O Na Na O Na Na O Na Na O Na Na O Na Na O Na Na O Na Na O Na Na O Na Na O Na Na O Na Na O Na Na O Na Na O Na Na O Na Na O Na Na O Na Na O Na Na O Na Na O Na Na O Na Na O Na Na O Na Na O Na Na O Na Na O Na Na O Na Na O Na Na O Na Na O Na Na O Na", "substrate_atoms": 88, "positions_from_the_learned_potential_A": [[-8.66, 6.07, 7.65], [-4.25, 8.76, 7.38], [-6.28, 8.94, 9.26], [-10.87, 5.78, 9.45], [-8.44, 6.08, 11.72], [-4.22, 8.8, 11.64], [-6.08, 8.99, 13.71], [-10.83, 5.79, 13.71], [-8.38, 5.99, 15.8], [-4.21, 8.8, 15.8], [-6.08, 8.99, 17.88], [-10.83, 5.79, 17.88], [-8.38, 5.99, 19.97], [-4.21, 8.8, 19.97], [-6.08, 8.99, 22.06], [-10.83, 5.79, 22.06], [-8.46, 6.04, 24.04], [-4.24, 8.77, 24.16], [-6.23, 8.88, 26.43], [-10.87, 5.74, 26.31], [-8.64, 6.05, 28.17], [-4.26, 8.67, 28.38], [-4.34, 6.07, 7.65], [-4.53, 2.76, 7.38], [-1.96, 8.94, 9.26], [-6.56, 5.78, 9.45], [-4.13, 6.08, 11.72], [-4.5, 2.79, 11.64], [-1.76, 8.99, 13.71], [-6.51, 5.79, 13.71], [-4.06, 5.99, 15.8], [-4.49, 2.79, 15.8], [-1.76, 8.99, 17.88], [-6.51, 5.79, 17.88], [-4.06, 5.99, 19.97], [-4.49, 2.79, 19.97], [-1.76, 8.99, 22.06], [-6.51, 5.79, 22.06], [-4.15, 6.04, 24.04], [-4.52, 2.77, 24.16], [-1.93, 8.87, 26.44], [-6.56, 5.72, 26.34], [-4.33, 5.97, 28.15], [-4.51, 2.65, 28.32], [4.3, 6.07, 7.65], [-8.57, 8.76, 7.38], [2.08, 2.94, 9.26], [2.08, 5.78, 9.45], [-0.09, 0.08, 11.72], [-8.54, 8.8, 11.64], [2.28, 2.99, 13.71], [2.13, 5.79, 13.71], [4.58, 5.99, 15.8], [-8.53, 8.8, 15.8], [2.28, 2.99, 17.88], [2.13, 5.79, 17.88], [4.58, 5.99, 19.97], [-8.53, 8.8, 19.97], [2.28, 2.99, 22.06], [2.13, 5.79, 22.06], [4.5, 6.04, 24.04], [-8.55, 8.78, 24.15], [2.14, 2.89, 26.38], [2.11, 5.73, 26.3], [4.33, 6.05, 28.1], [-8.58, 8.73, 28.36], [-0.02, 6.07, 7.65], [-0.21, 2.76, 7.38], [-2.24, 2.94, 9.26], [-2.24, 5.78, 9.45], [0.19, 6.08, 11.72], [-0.18, 2.79, 11.64], [-2.04, 2.99, 13.71], [-2.19, 5.79, 13.71], [0.26, 5.99, 15.8], [-0.17, 2.79, 15.8], [-2.04, 2.99, 17.88], [-2.19, 5.79, 17.88], [0.26, 5.99, 19.97], [-0.17, 2.79, 19.97], [-2.04, 2.99, 22.06], [-2.19, 5.79, 22.06], [0.17, 6.05, 24.03], [-0.19, 2.77, 24.15], [-2.21, 2.89, 26.38], [-2.21, 5.73, 26.32], [0.01, 5.95, 28.11], [-0.2, 2.72, 28.28], [-6.23, 9.81, 48.62], [-8.83, 4.55, 47.79], [-4.5, 8.31, 46.99], [-8.88, 4.55, 45.42], [-4.55, 8.3, 44.63], [-6.28, 9.81, 43.85], [-4.57, 8.3, 42.27], [-6.29, 9.8, 41.48], [-8.86, 4.56, 40.69], [-6.3, 9.8, 39.12], [-8.88, 4.55, 38.33], [-4.55, 8.31, 37.53], [-8.94, 4.54, 35.95], [-4.61, 8.29, 35.2], [-6.34, 9.8, 34.37], [-4.68, 8.29, 32.8], [-6.38, 9.78, 32.07], [-8.99, 4.49, 31.15], [-4.78, 6.06, 48.62], [-2.78, 6.81, 47.79], [-3.06, 4.56, 46.99], [-2.83, 6.8, 45.42], [-3.11, 4.55, 44.63], [-4.83, 6.06, 43.85], [-3.13, 4.55, 42.27], [-4.85, 6.05, 41.48], [-2.82, 6.81, 40.69], [-4.86, 6.05, 39.12], [-2.83, 6.8, 38.33], [-3.1, 4.56, 37.53], [-2.89, 6.79, 35.96], [-3.16, 4.55, 35.2], [-4.88, 6.05, 34.37], [-3.22, 4.54, 32.79], [-4.92, 6.05, 32.04], [-2.92, 6.84, 31.17], [-8.53, 6.81, 48.62], [-6.53, 7.56, 47.79], [-6.8, 5.31, 46.99], [-6.58, 7.55, 45.42], [-6.85, 5.3, 44.63], [-8.58, 6.81, 43.85], [-6.87, 5.3, 42.27], [-8.59, 6.8, 41.48], [-6.56, 7.56, 40.69], [-8.6, 6.8, 39.12], [-6.58, 7.55, 38.33], [-6.85, 5.31, 37.53], [-6.63, 7.54, 35.96], [-6.9, 5.3, 35.2], [-8.62, 6.79, 34.36], [-6.96, 5.3, 32.78], [-8.66, 6.77, 32.02], [-6.68, 7.59, 31.09], [-2.48, 9.06, 48.62], [-5.08, 3.8, 47.79], [-0.76, 7.56, 46.99], [-5.13, 3.8, 45.42], [-0.81, 7.55, 44.63], [-2.53, 9.06, 43.85], [-0.83, 7.55, 42.27], [-2.55, 9.05, 41.48], [-5.12, 3.81, 40.69], [-2.56, 9.05, 39.12], [-5.13, 3.8, 38.33], [-0.8, 7.56, 37.53], [-5.19, 3.79, 35.96], [-0.85, 7.55, 35.21], [-2.59, 9.06, 34.39], [-0.91, 7.55, 32.81], [-2.62, 9.05, 32.09], [-5.25, 3.8, 31.16], [-1.04, 5.31, 48.62], [0.96, 6.06, 47.79], [0.69, 3.81, 46.99], [0.91, 6.05, 45.42], [0.63, 3.8, 44.63], [-1.09, 5.31, 43.85], [0.61, 3.8, 42.27], [-1.1, 5.3, 41.48], [0.93, 6.06, 40.69], [-1.11, 5.3, 39.12], [0.91, 6.05, 38.33], [0.64, 3.81, 37.53], [0.86, 6.04, 35.96], [0.58, 3.79, 35.19], [-1.13, 5.3, 34.38], [0.51, 3.77, 32.76], [-1.19, 5.31, 32.06], [0.82, 6.06, 31.2], [-3.34, 2.3, 48.62], [-1.34, 3.05, 47.79], [-1.61, 0.81, 46.99], [-1.39, 3.05, 45.42], [-1.67, 0.8, 44.63], [-3.39, 2.31, 43.85], [2.91, 6.8, 42.27], [-3.4, 2.3, 41.48], [-1.37, 3.06, 40.69], [-3.42, 2.3, 39.12], [-1.39, 3.05, 38.33], [-1.66, 0.8, 37.53], [-1.44, 3.04, 35.96], [2.89, 6.8, 35.2], [-3.43, 2.31, 34.39], [2.84, 6.79, 32.8], [-3.47, 2.29, 32.09], [-1.54, 3.06, 31.12], [2.71, 4.55, 48.62], [-7.97, 11.31, 47.79], [-8.25, 9.06, 46.99], [-8.02, 11.3, 45.42], [-8.3, 9.05, 44.63], [2.66, 4.56, 43.85], [-8.32, 9.05, 42.27], [2.64, 4.55, 41.48], [-8.01, 11.31, 40.69], [2.63, 4.55, 39.12], [-8.02, 11.3, 38.33], [-8.29, 9.06, 37.53], [-8.08, 11.29, 35.95], [-8.36, 9.04, 35.19], [2.59, 4.55, 34.36], [-8.43, 9.01, 32.77], [2.54, 4.55, 32.05], [-8.13, 11.23, 31.17], [0.41, 1.55, 48.62], [-10.27, 8.31, 47.79], [-10.55, 6.06, 46.99], [-10.32, 8.3, 45.42], [-10.6, 6.05, 44.63], [0.36, 1.56, 43.85], [-10.62, 6.05, 42.27], [0.34, 1.55, 41.48], [-10.31, 8.31, 40.69], [0.33, 1.55, 39.12], [-10.32, 8.3, 38.33], [-10.59, 6.06, 37.53], [-10.37, 8.29, 35.95], [-10.64, 6.05, 35.2], [0.32, 1.55, 34.37], [-10.7, 6.04, 32.77], [0.27, 1.52, 32.05], [-10.47, 8.31, 31.07]], "relaxed_positions_A": [[-8.66, 6.07, 7.65], [-4.25, 8.76, 7.38], [-6.28, 8.94, 9.26], [-10.87, 5.78, 9.45], [-8.44, 6.08, 11.72], [-4.22, 8.8, 11.64], [-6.08, 8.99, 13.71], [-10.83, 5.79, 13.71], [-8.38, 5.99, 15.8], [-4.21, 8.8, 15.8], [-6.08, 8.99, 17.88], [-10.83, 5.79, 17.88], [-8.38, 5.99, 19.97], [-4.21, 8.8, 19.97], [-6.08, 8.99, 22.06], [-10.83, 5.79, 22.06], [-8.45, 6.05, 24.05], [-4.24, 8.78, 24.15], [-6.25, 8.9, 26.42], [-10.88, 5.76, 26.32], [-8.68, 6.11, 28.24], [-4.28, 8.69, 28.35], [-4.34, 6.07, 7.65], [-4.53, 2.76, 7.38], [-1.96, 8.94, 9.26], [-6.56, 5.78, 9.45], [-4.13, 6.08, 11.72], [-4.5, 2.79, 11.64], [-1.76, 8.99, 13.71], [-6.51, 5.79, 13.71], [-4.06, 5.99, 15.8], [-4.49, 2.79, 15.8], [-1.76, 8.99, 17.88], [-6.51, 5.79, 17.88], [-4.06, 5.99, 19.97], [-4.49, 2.79, 19.97], [-1.76, 8.99, 22.06], [-6.51, 5.79, 22.06], [-4.14, 6.06, 24.04], [-4.52, 2.78, 24.14], [-1.96, 8.89, 26.43], [-6.6, 5.76, 26.37], [-4.38, 6.01, 28.2], [-4.54, 2.67, 28.28], [4.3, 6.07, 7.65], [-8.57, 8.76, 7.38], [2.08, 2.94, 9.26], [2.08, 5.78, 9.45], [-0.09, 0.08, 11.72], [-8.54, 8.8, 11.64], [2.28, 2.99, 13.71], [2.13, 5.79, 13.71], [4.58, 5.99, 15.8], [-8.53, 8.8, 15.8], [2.28, 2.99, 17.88], [2.13, 5.79, 17.88], [4.58, 5.99, 19.97], [-8.53, 8.8, 19.97], [2.28, 2.99, 22.06], [2.13, 5.79, 22.06], [4.52, 6.05, 24.05], [-8.54, 8.77, 24.14], [2.13, 2.91, 26.37], [2.09, 5.76, 26.28], [4.3, 6.1, 28.1], [-8.59, 8.77, 28.32], [-0.02, 6.07, 7.65], [-0.21, 2.76, 7.38], [-2.24, 2.94, 9.26], [-2.24, 5.78, 9.45], [0.19, 6.08, 11.72], [-0.18, 2.79, 11.64], [-2.04, 2.99, 13.71], [-2.19, 5.79, 13.71], [0.26, 5.99, 15.8], [-0.17, 2.79, 15.8], [-2.04, 2.99, 17.88], [-2.19, 5.79, 17.88], [0.26, 5.99, 19.97], [-0.17, 2.79, 19.97], [-2.04, 2.99, 22.06], [-2.19, 5.79, 22.06], [0.18, 6.06, 24.04], [-0.19, 2.78, 24.13], [-2.22, 2.91, 26.37], [-2.27, 5.76, 26.32], [-0.03, 6.0, 28.08], [-0.22, 2.76, 28.25], [-6.24, 9.81, 48.61], [-8.84, 4.55, 47.78], [-4.51, 8.31, 46.97], [-8.89, 4.55, 45.4], [-4.56, 8.3, 44.62], [-6.29, 9.81, 43.83], [-4.58, 8.3, 42.26], [-6.3, 9.8, 41.47], [-8.87, 4.56, 40.67], [-6.31, 9.8, 39.1], [-8.89, 4.55, 38.31], [-4.56, 8.31, 37.52], [-8.94, 4.54, 35.94], [-4.61, 8.29, 35.15], [-6.34, 9.8, 34.34], [-4.67, 8.29, 32.76], [-6.39, 9.78, 32.01], [-8.99, 4.49, 31.11], [-4.79, 6.05, 48.61], [-2.79, 6.8, 47.78], [-3.07, 4.56, 46.97], [-2.84, 6.8, 45.4], [-3.12, 4.55, 44.62], [-4.84, 6.06, 43.83], [-3.14, 4.55, 42.26], [-4.86, 6.05, 41.47], [-2.83, 6.81, 40.67], [-4.87, 6.05, 39.1], [-2.84, 6.8, 38.31], [-3.11, 4.56, 37.52], [-2.89, 6.79, 35.94], [-3.17, 4.55, 35.14], [-4.89, 6.05, 34.34], [-3.22, 4.54, 32.75], [-4.93, 6.05, 31.94], [-2.9, 6.84, 31.12], [-8.54, 6.8, 48.61], [-6.54, 7.55, 47.78], [-6.81, 5.31, 46.97], [-6.59, 7.55, 45.4], [-6.86, 5.3, 44.62], [-8.59, 6.81, 43.83], [-6.88, 5.3, 42.26], [-8.6, 6.8, 41.47], [-6.57, 7.56, 40.67], [-8.61, 6.8, 39.1], [-6.59, 7.55, 38.31], [-6.86, 5.31, 37.52], [-6.64, 7.54, 35.94], [-6.91, 5.3, 35.14], [-8.63, 6.79, 34.34], [-6.97, 5.29, 32.73], [-8.67, 6.77, 31.92], [-6.67, 7.59, 31.05], [-2.49, 9.06, 48.61], [-5.09, 3.8, 47.78], [-0.77, 7.56, 46.97], [-5.14, 3.8, 45.4], [-0.82, 7.55, 44.62], [-2.54, 9.06, 43.83], [-0.84, 7.55, 42.26], [-2.56, 9.05, 41.47], [-5.13, 3.81, 40.67], [-2.57, 9.05, 39.1], [-5.14, 3.8, 38.31], [-0.81, 7.56, 37.52], [-5.19, 3.79, 35.94], [-0.86, 7.55, 35.16], [-2.59, 9.06, 34.36], [-0.91, 7.55, 32.78], [-2.63, 9.05, 32.02], [-5.25, 3.79, 31.13], [-1.05, 5.3, 48.61], [0.95, 6.05, 47.78], [0.68, 3.81, 46.97], [0.9, 6.05, 45.4], [0.62, 3.8, 44.62], [-1.1, 5.31, 43.83], [0.6, 3.8, 42.26], [-1.11, 5.3, 41.47], [0.92, 6.06, 40.67], [-1.13, 5.3, 39.1], [0.9, 6.05, 38.31], [0.63, 3.81, 37.52], [0.86, 6.04, 35.94], [0.57, 3.79, 35.14], [-1.14, 5.3, 34.35], [0.51, 3.77, 32.75], [-1.2, 5.31, 31.98], [0.82, 6.05, 31.16], [-3.35, 2.3, 48.61], [-1.35, 3.05, 47.78], [-1.62, 0.81, 46.97], [-1.4, 3.05, 45.4], [-1.68, 0.8, 44.62], [-3.4, 2.3, 43.83], [2.9, 6.8, 42.26], [-3.41, 2.3, 41.47], [-1.38, 3.06, 40.67], [-3.43, 2.3, 39.1], [-1.4, 3.05, 38.31], [-1.67, 0.8, 37.52], [-1.44, 3.04, 35.94], [2.89, 6.79, 35.16], [-3.43, 2.3, 34.36], [2.84, 6.79, 32.77], [-3.48, 2.29, 32.03], [-1.53, 3.05, 31.1], [2.7, 4.55, 48.61], [-7.98, 11.31, 47.78], [-8.26, 9.06, 46.97], [-8.03, 11.3, 45.4], [-8.31, 9.05, 44.62], [2.65, 4.56, 43.83], [-8.33, 9.05, 42.26], [2.63, 4.55, 41.47], [-8.02, 11.31, 40.67], [2.62, 4.55, 39.1], [-8.03, 11.3, 38.31], [-8.3, 9.06, 37.52], [-8.08, 11.29, 35.94], [-8.36, 9.03, 35.14], [2.6, 4.55, 34.35], [-8.43, 9.01, 32.74], [2.53, 4.54, 31.99], [-8.13, 11.24, 31.14], [0.4, 1.55, 48.61], [-10.28, 8.3, 47.78], [-10.56, 6.06, 46.97], [-10.33, 8.3, 45.4], [-10.61, 6.05, 44.62], [0.34, 1.55, 43.83], [-10.63, 6.05, 42.26], [0.33, 1.55, 41.47], [-10.32, 8.31, 40.67], [0.32, 1.55, 39.1], [-10.33, 8.3, 38.31], [-10.6, 6.06, 37.52], [-10.38, 8.29, 35.94], [-10.65, 6.04, 35.14], [0.31, 1.54, 34.35], [-10.7, 6.03, 32.73], [0.27, 1.52, 31.99], [-10.46, 8.32, 31.04]], "largest_force_eV_per_A": 0.055}, "notes_on_the_results": {"warnings": ["The comparison with measurements had no search of the whole zone, and took every spin–orbit shift from r²SCAN, so it doesn't test how the edges of GeTe are found here."]}, "run_times": ["structure search with the learned potential PET-MAD and D3 (232 atoms): 487 s on 16 vCPUs (AMD EPYC).", "r²SCAN+rVV10 potentials and edges of a bulk crystal in our DFT code, 2 runs (2 to 3 atoms): 9 to 11 s each on 16 vCPUs (AMD EPYC).", "HSE06 band edges of a bulk crystal in our DFT code, 2 runs (2 to 3 atoms): 6 to 11 s each on 16 vCPUs (AMD EPYC, Intel Xeon).", "r²SCAN+rVV10 relaxation of a slab in our DFT code, 3 runs (88 to 232 atoms): 94 to 2,134 s each on 16 vCPUs (AMD EPYC).", "r²SCAN+rVV10 single point of a slab in our DFT code, 3 runs (88 to 232 atoms): 75 to 790 s each on 16 vCPUs (AMD EPYC, Intel Xeon).", "HSE06 band edges of GeTe, at listed points and over the zone, in our DFT code (2 atoms): 11 s on 16 vCPUs (AMD EPYC).", "HSE06 band edges of GeTe over the zone, without and with spin–orbit coupling, each started from r²SCAN, in our DFT code (2 atoms): 110 s on 16 vCPUs (Intel Xeon).", "HSE06 band edges of Na₂O, at listed points and over the zone, in our DFT code (3 atoms): 12 s on 16 vCPUs (Intel Xeon)."]}